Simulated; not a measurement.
{"formula": "Ti4SiBi2", "space_group": "I4/mcm", "property": "orbital make-up of the electronic states", "method": {"name": "r²SCAN, with Löwdin's projections of the states", "program": "our DFT code", "known_error": "In our tests on 61 crystals, our DFT code and VASP agreed within 0.05 eV on a centre and 1 point on a share nine times in ten, but another choice of orbitals often changes a share by 10 to 60% of itself, and typically moves a centre by 0.1 eV, or by 0.3 for an early metal's d and 0.7 for a metal's p."}, "notes": ["Our DFT code projects the states on free atoms' orbitals, made orthogonal by Löwdin's method, and our own script averages over energy, so counts and shares are approximate.", "A shell's centre is the mean energy of the middle 80% of its filled states, over all its element's atoms, and its marks are the means around their 10% and 90% points. Its count includes its share of the bonds, so a formally empty shell has one too.", "Energies are from the Fermi level, and states are counted down to −17 eV. A shell may have gaps between its marks, so its centre is a mean and needn't be a level. Weight in a distant band can pull a mark far out, and the centre too.", "Densities of states are of both spins, and are converged to about 5%, except beside narrow peaks and in dips. Those at the Fermi level are averaged over about 0.1 eV, so beside a steep edge they take in its tail.", "The rest of the states lies in shells that aren't named, such as most elements' outer s, or in no orbital, as between the atoms. Most metals' empty p shells aren't projected on, so their neighbours' counts and shares take in part of that weight.", "These states are calculated without spin–orbit coupling, which would split Bi 6p."], "caution": "The crystal's structure or ground state is in some doubt; see the notes after the results.", "structure": {"cell": {"a": 10.535, "c": 4.922}, "sites": [["Ti", "16k", 0.083, 0.1986, 0], ["Si", "4a", 0, 0, 0.25], ["Bi", "8h", 0.1405, 0.6405, 0]], "relaxed_in": "r²SCAN", "starting_structure": "a guess, made by putting other elements into another crystal's structure, and relaxing or resizing it with learned potentials"}, "values": {"filled_shells": {"Ti 3d": {"electrons_per_atom": 3.0, "centre_eV": -1.46, "lower_mark_eV": -4.3, "upper_mark_eV": -0.2}, "Si 3p": {"electrons_per_atom": 3.1, "centre_eV": -3.74, "lower_mark_eV": null, "upper_mark_eV": -2.0}, "Bi 6s": {"electrons_per_atom": 1.7, "centre_eV": -11.28, "lower_mark_eV": -12.0, "upper_mark_eV": -8.3}, "Bi 6p": {"electrons_per_atom": 3.7, "centre_eV": -2.97, "lower_mark_eV": -4.9, "upper_mark_eV": -1.1}}, "states_at_the_fermi_level_per_eV_per_atom": 0.94, "mean_states_per_eV_per_atom_in_ranges_from_the_fermi_level": {"−1.5 to 0 eV": 0.84, "−0.3 to 0 eV": 0.82, "0 to 0.3 eV": 0.7, "0 to 1.5 eV": 0.73}, "shares_at_the_fermi_level_percent": {"Ti 3d": 85, "Bi 6p": 8, "Si 3p": 1, "the rest": 6}, "states_at_the_fermi_level_per_eV_per_atom_of_its_element": {"Ti 3d": 1.39, "Si 3p": 0.049, "Bi 6s": 0.01, "Bi 6p": 0.27}}, "ground_state": {"method": "r²SCAN", "program": "our DFT code", "energy_above_hull_meV_per_atom": 0, "magnetic_order": "antiferromagnetic", "kind_of_order_is_decided_in_this_method": false}, "notes_on_the_results": {"notes": ["Part of Si 3p lies far down, among the s bands, which pull its lower mark down to −7.4 eV, so that isn't given as a value.", "Within 1.5 eV of the Fermi level the density of states, per eV and atom and averaged over about 0.1 eV, is highest (1.60) at −0.60 eV. It stays above half of that from −0.83 to −0.38 eV. Within 1.5 eV of the Fermi level it is lowest (0.45) at the lower end of that range.", "The remaining notes are on the crystal's structure and ground state.", "The magnetic order is undecided, since the lowest states are too close to rank with confidence. DFT often gives a metal weak moments that the real one lacks, so this one's may not be real."]}, "run_times": {"this_property": ["Our DFT code, r²SCAN single point with density of states (28 atoms, 112 k-points, 686-point k-mesh for the density of states, spin-polarised): 1.7 min on 16 vCPUs (AMD EPYC)."]}}